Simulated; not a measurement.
{"series": "Single impacts of F on bare monoclinic HfO₂(-111), along the normal, aimed at a point 0.1 Å from the highest Hf atom", "what_changes": "the impact's energy", "about": "These values are gathered from the members' own records, and the series may have further members that aren't given here. A pair of members is compared in the methods that have both. The methods disagree on it if two put it in opposite orders, each by more than any stated margin, and it's otherwise too close to tell if one is within that margin. Signs are counted likewise. A percentage is null where the mean size is within the margin. Agreement between methods doesn't show that they're right.", "quantities": [{"quantity": "the share of its energy that the projectile takes away, in %", "methods_and_checks": ["Each value is from one trajectory of a neutral atom into a slab at rest, by Born–Oppenheimer dynamics in VASP in the functional that is named. It hasn't been checked against measurements. The periodic cells are small, which can change what leaves and the damage. Such cells were tested against much larger ones with Ar, on a learned potential. Where either cell lost an atom off its top, both lost as many in about 70%. The counts of broken bonds differed by 28% of their mean. Bonds are judged by distance."], "members": [{"member": "5 eV", "note": "In r²SCAN: The F is reflected, and keeps 1.42 eV (28.4% of its energy). Nothing else leaves within 142 fs. No bond is left broken or new. Its own record lists a doubt.", "r²SCAN": 28.4}, {"member": "25 eV", "note": "In r²SCAN: The F is reflected, and keeps 14.72 eV (58.9% of its energy). Nothing else leaves within 530 fs. No bond is left broken or new. Its own record lists a doubt.", "r²SCAN": 58.9}]}, {"quantity": "the projectile's greatest depth beneath the host's highest atom, in Å", "methods_and_checks": ["Each value is from one trajectory of a neutral atom into a slab at rest, by Born–Oppenheimer dynamics in VASP in the functional that is named. It hasn't been checked against measurements."], "members": [{"member": "5 eV", "note": "Its own record lists a doubt.", "r²SCAN": -0.59}, {"member": "25 eV", "note": "Its own record lists a doubt.", "r²SCAN": -0.31}]}, {"quantity": "the greatest kinetic energy of any of the slab's atoms, in eV", "methods_and_checks": ["Each value is from one trajectory of a neutral atom into a slab at rest, by Born–Oppenheimer dynamics in VASP in the functional that is named. It hasn't been checked against measurements."], "members": [{"member": "5 eV", "note": "Its own record lists a doubt.", "r²SCAN": 1.69}, {"member": "25 eV", "note": "Its own record lists a doubt.", "r²SCAN": 8.09}]}, {"quantity": "the potential energy at the step with the greatest force on the projectile, in eV", "methods_and_checks": ["Single points in VASP on structures from one r²SCAN trajectory for each member, counted from the slab at rest and the projectile far away. All the methods share those structures, and what an impact leaves is partly chance, so their agreement doesn't make a jump between members a trend. No such energy has been checked against a measurement."], "members": [{"member": "5 eV", "note": "Its own record lists a doubt.", "r²SCAN": 4.04, "r²SCAN+rVV10": 3.95, "PBEsol": 3.62, "RPBE": 4.74}, {"member": "25 eV", "note": "Its own record lists a doubt.", "r²SCAN": 22.18, "r²SCAN+rVV10": 22.09, "PBEsol": 21.45, "RPBE": 22.94}], "agreement": {"margin": 0.2, "all methods": {"on_each_member's_sign": {"agree": 2, "disagree": 0}, "on_each_pair's_order": {"agree": 1, "disagree": 0}}, "r²SCAN+rVV10 against r²SCAN": {"on_each_member's_sign": {"agree": 2, "disagree": 0}, "on_each_pair's_order": {"agree": 1, "disagree": 0}, "mean_difference": -0.09, "mean_absolute_difference_as_percent_of_the_mean_size": 0.7, "mean_absolute_difference_in_changes_between_members_as_percent_of_their_mean_size": 0.0}, "PBEsol against r²SCAN": {"on_each_member's_sign": {"agree": 2, "disagree": 0}, "on_each_pair's_order": {"agree": 1, "disagree": 0}, "mean_difference": -0.575, "mean_absolute_difference_as_percent_of_the_mean_size": 4.4, "mean_absolute_difference_in_changes_between_members_as_percent_of_their_mean_size": 1.7}, "RPBE against r²SCAN": {"on_each_member's_sign": {"agree": 2, "disagree": 0}, "on_each_pair's_order": {"agree": 1, "disagree": 0}, "mean_difference": 0.73, "mean_absolute_difference_as_percent_of_the_mean_size": 5.6, "mean_absolute_difference_in_changes_between_members_as_percent_of_their_mean_size": 0.3}}}]}